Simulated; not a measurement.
{"subject": "Diffusion of W along the coincidence interface of Rh(111) with Si-terminated 3C-SiC(111)", "series": ["Solutes and the host's own atoms diffusing along the coincidence interface of Rh(111) with Si-terminated 3C-SiC(111), in which the moving element changes", "Diffusion of W along interfaces of Rh (fcc), in which the liner or cap changes"], "method": "Plane-wave PAW r²SCAN, at a cutoff of 450 eV, with no spin–orbit coupling, zero-point energy, tunnelling or entropy. The periodic cell has 156 sites and one defect, 9.3 Å from its images. Its size is fixed, as are the atoms at its second interface, 15.2 Å away through the Rh and 10.2 Å on the other side. The perfect crystal's cell has 108 sites, and meshes that are about as dense. A learned potential proposed the defect's forms and the hops between them, some of several atoms at once, from 4.5 Å into the Rh, where heights are negative, to 1.0 Å beyond the interface. The guest wasn't tried on the sites of the SiC or inside that, where it may lie lower. An optimiser of ours then relaxed on r²SCAN's forces the forms that might be lowest, and the forms and saddles of the lowest routes, aiming at 0.03 eV/Å, on 6 k-points and with a Gaussian smearing of 0.25 eV. Those runs had no spin. It passed by those of the host's hops that the potential, corrected by the case's DFT results, put about 0.3 eV or more under their route's top. Hops in which atoms pass from site to site in a ring round the cell were left out. Each relaxed hop was traced from end to end, in steps that move no atom by more than about 1 Å, so a short one may have no points but its ends and its top. No frequencies were calculated. Each energy is a single point on 33 k-points, with a search for lower electronic states, extrapolated from a smearing of 0.15 eV. There the program solves a few k-points and interpolates to the rest, and the search's trials take a coarser mesh. The other methods are such single points on r²SCAN's deciding structures, on 33 k-points, scaled to their own volume of Rh: PBEsol (390 eV, lengths × 0.9943) and RPBE (390 eV, lengths × 1.0142). Lengths, charges and moments are r²SCAN's. A route is a chain of hops that carries W on without end, at least partly along the named direction, and its migration barrier is its highest point over that defect's lowest form. A guest and its vacancy or extra atom travel together, within about half the cell's width, so routes on which they part are left out. Each activation energy counts from the lowest state in its own cell, so where the interface binds the mover it can have a higher one than the crystal and still carry more. An activation energy adds the cost of forming that defect from the lowest state of W in the same cell, with the host's atoms taken from or given to the perfect crystal.", "known_errors": "In random cases without a gap, a second search, twice as hard and on another potential, changed the easiest direction's value by 0.03 eV on average (2% of the mean value), and by over 0.1 eV in 4 of 32, and the other direction's by 0.02 eV on average (1% of the mean value), and by over 0.1 eV in 3 of 32. In tests, mostly of metals' grain boundaries, a new search in a cell of about twice the area changed the easiest direction's value by 0.15 eV on average (8% of the mean value), and by over 0.1 eV in 7 of 12, and the other direction's by 0.13 eV on average (6% of the mean value), and by over 0.1 eV in 3 of 11. One ordered boundary or interface at 0 K isn't a real one, which is more disordered and has many routes.", "lab_check": "This sort missed its lab check, of activation energies along wires' interfaces. Differences between liners or caps were off by 0.39 eV, or 128% of their measured size. Real liners and caps are often amorphous, and ours are crystals.", "clean_interface": {"method": "r²SCAN", "surface_cells_of_wire_and_partner": [4, 3], "angle_between_their_shortest_lattice_vectors_deg": 30.0, "wire_strain_percent": 0, "partner_principal_strains_percent": [0.7, 0.7], "wire_thickness_A": 15.2, "partner_thickness_A": 10.2, "wire_atoms_in_a_full_layer": 12, "wire_atoms_added_at_the_interface": 0, "wires_outer_layers": [{"atoms": 12, "spacing_from_the_partners_first_layer_A": 2.18}], "pairs_across_the_interface": {"Rh-C": {"shortest_A": 2.6, "within_2.62_A": {"pairs_per_nm2": 4.0, "mean_A": 2.6}}, "Rh-Si": {"shortest_A": 2.37, "within_3.04_A": {"pairs_per_nm2": 24.0, "mean_A": 2.56}}}, "work_of_separation_J_m2": 4.39, "work_of_parting_one_layer_within_the_wire_J_m2": 3.78, "found_by": "learned potentials' searches over translations and the number of the wire's atoms, with the lowest forms relaxed in r²SCAN. The orientation and termination were chosen, and the interface was kept sharp."}, "in_the_perfect_crystal": [{"defect": "W on a site", "searched": {"PET-MAD": {"starts": 5, "forms": 1}, "r²SCAN": {"forms": 1}}, "forms": [{"form": "A", "W": {"neighbours_A": {"Rh": [2.67, 2.67, 2.67, 2.67, 2.67, 2.67, 2.67, 2.67, 2.67, 2.67, 2.67, 2.67]}, "next_atom_beyond_those_A": 3.8, "Voronoi_volume_A3": 13.5, "from_the_nearest_Rh_site_A": 0.0, "Bader_charge_e": 1.19}, "over_the_lowest_form_eV": {"r²SCAN": 0.0}}], "lowest_form_over_the_lowest_state_of_W_here_eV": {"r²SCAN": 0.0, "PBEsol": 0.0, "RPBE": 0.0}}, {"defect": "W in place of Rh, with one Rh vacancy", "searched": {"PET-MAD": {"starts": 20, "forms": 6, "paths": 12}, "r²SCAN": {"forms": 3, "paths": 1}}, "forms": [{"form": "A", "W": {"neighbours_A": {"Rh": [2.65, 2.65, 2.65, 2.65, 2.67, 2.67, 2.68, 2.69, 2.69, 2.69, 2.69, 2.72]}, "next_atom_beyond_those_A": 3.78, "Voronoi_volume_A3": 13.5, "from_the_nearest_Rh_site_A": 0.04, "Bader_charge_e": 1.2}, "emptiest_Rh_site_before_it_was_emptied": {"neighbours_A": {"Rh": [2.69, 2.69, 2.69, 2.69, 2.69, 2.69, 2.69, 2.69, 2.69, 2.69, 2.69, 2.69]}, "next_atom_beyond_those_A": 3.8, "Voronoi_volume_A3": 13.7}, "nearest_atom_to_that_site_now_A": 2.64, "W_to_that_A": 5.33, "over_the_lowest_form_eV": {"r²SCAN": 0.0}}, {"form": "B", "W": {"neighbours_A": {"Rh": [2.67, 2.67, 2.67, 2.67, 2.67, 2.67, 2.67, 2.67, 2.67, 2.67, 2.67, 2.67]}, "next_atom_beyond_those_A": 3.8, "Voronoi_volume_A3": 13.5, "from_the_nearest_Rh_site_A": 0.0, "Bader_charge_e": 1.19}, "emptiest_Rh_site_before_it_was_emptied": {"neighbours_A": {"Rh": [2.69, 2.69, 2.69, 2.69, 2.69, 2.69, 2.69, 2.69, 2.69, 2.69, 2.69, 2.69]}, "next_atom_beyond_those_A": 3.8, "Voronoi_volume_A3": 13.7}, "nearest_atom_to_that_site_now_A": 2.63, "W_to_that_A": 7.11, "over_the_lowest_form_eV": {"r²SCAN": 0.05}}, {"form": "C", "W": {"neighbours_A": {"Rh": [2.62, 2.62, 2.62, 2.62, 2.67, 2.67, 2.67, 2.69, 2.69, 2.69, 2.69]}, "next_atom_beyond_those_A": 3.75, "Voronoi_volume_A3": 14.3, "from_the_nearest_Rh_site_A": 0.04, "Bader_charge_e": 1.18}, "emptiest_Rh_site_before_it_was_emptied": {"neighbours_A": {"Rh": [2.69, 2.69, 2.69, 2.69, 2.69, 2.69, 2.69, 2.69, 2.69, 2.69, 2.69, 2.69]}, "next_atom_beyond_those_A": 3.8, "Voronoi_volume_A3": 13.7}, "nearest_atom_to_that_site_now_A": 2.62, "W_to_that_A": 2.65, "over_the_lowest_form_eV": {"r²SCAN": 0.16}}], "lowest_form_over_the_lowest_state_of_W_here_eV": {"r²SCAN": 1.73, "PBEsol": 1.96, "RPBE": 1.62}, "main_hops": [{"hop": 1, "between_forms": ["C", "C"], "atoms_that_move_A": [["W", 2.61]], "W_at_the_top": {"neighbours_A": {"Rh": [2.43, 2.43, 2.43, 2.43, 2.89, 2.89, 2.91, 2.91]}, "next_atom_beyond_those_A": 3.53, "Voronoi_volume_A3": 16.9, "Bader_charge_e": 1.17}, "top_over_its_two_ends_eV": {"r²SCAN": [2.28, 2.28]}, "top_over_the_lowest_form_eV": {"r²SCAN": 2.44}}], "lowest_route_in_any_direction": {"hops_in_a_repeat": 4, "repeat_A": 2.69, "highest_hop": 1, "migration_barrier_eV": {"r²SCAN": 2.44, "PBEsol": 2.48, "RPBE": 2.28}}}, {"defect": "W as an interstitial, or on a site beside an interstitial Rh atom", "not_calculated": "The learned potential put this defect's forms, and any routes that it found, over 1 eV above another's."}], "at_the_interface": [{"defect": "W on a site", "searched": {"PET-MAD": {"starts": 20, "forms": 4}, "r²SCAN": {"forms": 2}}, "forms": [{"form": "A", "W": {"height_A": -3.25, "neighbours_A": {"Rh": [2.63, 2.63, 2.65, 2.65, 2.67, 2.68, 2.68, 2.69, 2.69, 2.7, 2.71, 2.71]}, "next_atom_beyond_those_A": 3.75, "Voronoi_volume_A3": 13.5, "from_the_nearest_Rh_site_A": 0.05, "Bader_charge_e": 1.18}, "over_the_lowest_form_eV": {"r²SCAN": 0.0}}, {"form": "B", "W": {"height_A": -3.24, "neighbours_A": {"Rh": [2.65, 2.65, 2.65, 2.66, 2.66, 2.66, 2.67, 2.67, 2.67, 2.7, 2.7, 2.7]}, "next_atom_beyond_those_A": 3.82, "Voronoi_volume_A3": 13.5, "from_the_nearest_Rh_site_A": 0.09, "Bader_charge_e": 1.18}, "over_the_lowest_form_eV": {"r²SCAN": 0.06}}], "lowest_form_over_the_lowest_state_of_W_here_eV": {"r²SCAN": 0.0, "PBEsol": 0.0, "RPBE": 0.0}}, {"defect": "W in place of Rh, with one Rh vacancy", "searched": {"PET-MAD": {"starts": 96, "forms": 64, "paths": 122}, "r²SCAN": {"forms": 10, "paths": 3, "further_tops_looked_at": 1}}, "forms": [{"form": "A", "W": {"height_A": -3.23, "neighbours_A": {"Rh": [2.64, 2.64, 2.64, 2.68, 2.68, 2.68, 2.68, 2.68, 2.68, 2.7, 2.7, 2.71]}, "next_atom_beyond_those_A": 3.83, "Voronoi_volume_A3": 13.5, "from_the_nearest_Rh_site_A": 0.1, "Bader_charge_e": 1.22}, "emptiest_Rh_site_before_it_was_emptied": {"height_A": -3.33, "neighbours_A": {"Rh": [2.66, 2.66, 2.66, 2.68, 2.68, 2.68, 2.69, 2.69, 2.69, 2.7, 2.7, 2.7]}, "next_atom_beyond_those_A": 3.77, "Voronoi_volume_A3": 13.6}, "nearest_atom_to_that_site_now_A": 2.59, "W_to_that_A": 5.37, "over_the_lowest_form_eV": {"r²SCAN": 0.0}}, {"form": "B", "W": {"height_A": -3.24, "neighbours_A": {"Rh": [2.64, 2.65, 2.65, 2.66, 2.66, 2.67, 2.69, 2.69, 2.69, 2.71, 2.71, 2.71]}, "next_atom_beyond_those_A": 3.82, "Voronoi_volume_A3": 13.6, "from_the_nearest_Rh_site_A": 0.09, "Bader_charge_e": 1.22}, "emptiest_Rh_site_before_it_was_emptied": {"height_A": -3.33, "neighbours_A": {"Rh": [2.66, 2.66, 2.66, 2.68, 2.68, 2.68, 2.69, 2.69, 2.69, 2.7, 2.7, 2.7]}, "next_atom_beyond_those_A": 3.77, "Voronoi_volume_A3": 13.6}, "nearest_atom_to_that_site_now_A": 2.6, "W_to_that_A": 5.37, "over_the_lowest_form_eV": {"r²SCAN": 0.04}}, {"form": "C", "W": {"height_A": -3.25, "neighbours_A": {"Rh": [2.57, 2.59, 2.62, 2.64, 2.67, 2.69, 2.69, 2.7, 2.7, 2.72, 2.73]}, "next_atom_beyond_those_A": 3.67, "Voronoi_volume_A3": 14.4, "from_the_nearest_Rh_site_A": 0.06, "Bader_charge_e": 1.18}, "emptiest_Rh_site_before_it_was_emptied": {"height_A": -3.33, "neighbours_A": {"Rh": [2.66, 2.66, 2.66, 2.68, 2.68, 2.68, 2.69, 2.69, 2.69, 2.7, 2.7, 2.7]}, "next_atom_beyond_those_A": 3.77, "Voronoi_volume_A3": 13.6}, "nearest_atom_to_that_site_now_A": 2.58, "W_to_that_A": 2.63, "over_the_lowest_form_eV": {"r²SCAN": 0.28}}, {"form": "D", "W": {"height_A": -3.24, "neighbours_A": {"Rh": [2.58, 2.62, 2.64, 2.64, 2.66, 2.66, 2.68, 2.68, 2.69, 2.7, 2.71]}, "next_atom_beyond_those_A": 3.78, "Voronoi_volume_A3": 14.2, "from_the_nearest_Rh_site_A": 0.09, "Bader_charge_e": 1.18}, "emptiest_Rh_site_before_it_was_emptied": {"height_A": -3.29, "neighbours_A": {"Rh": [2.65, 2.66, 2.66, 2.68, 2.68, 2.69, 2.69, 2.69, 2.7, 2.71, 2.71, 2.79]}, "next_atom_beyond_those_A": 3.77, "Voronoi_volume_A3": 13.8}, "nearest_atom_to_that_site_now_A": 2.58, "W_to_that_A": 2.65, "over_the_lowest_form_eV": {"r²SCAN": 0.41}}], "lowest_form_over_the_lowest_state_of_W_here_eV": {"r²SCAN": 1.26, "PBEsol": 1.46, "RPBE": 1.22}, "main_hops": [{"hop": 1, "between_forms": ["one that isn't listed", "C"], "atoms_that_move_A": [["Rh", 2.61]], "Rh_at_the_top": {"height_A": -3.34, "neighbours_A": {"W": [2.37], "Rh": [2.45, 2.51, 2.54]}, "next_atom_beyond_those_A": 2.87, "Voronoi_volume_A3": 17.2, "Bader_charge_e": -0.08}, "top_over_the_lowest_form_eV": {"r²SCAN": 2.37}}, {"hop": 2, "between_forms": ["D", "C"], "atoms_that_move_A": [["W", 2.6]], "W_at_the_top": {"height_A": -3.15, "neighbours_A": {"Rh": [2.42, 2.43, 2.43, 2.5, 2.7, 2.75, 3.0, 3.02]}, "next_atom_beyond_those_A": 3.35, "Voronoi_volume_A3": 16.7, "Bader_charge_e": 1.19}, "top_over_its_two_ends_eV": {"r²SCAN": [2.02, 2.14]}, "top_over_the_lowest_form_eV": {"r²SCAN": 2.42}}], "lowest_route_along_[-101]": {"hops_in_a_repeat": 8, "repeat_A": {"[-101]": 5.38, "[1-21]": 0.0}, "highest_hop": 2, "migration_barrier_eV": {"r²SCAN": 2.42, "PBEsol": 2.55, "RPBE": 2.25}}, "lowest_route_along_[1-21]": {"hops_in_a_repeat": 8, "repeat_A": {"[-101]": 2.69, "[1-21]": 4.65}, "highest_hop": 2, "migration_barrier_eV": {"r²SCAN": 2.42, "PBEsol": 2.55, "RPBE": 2.25}}}, {"defect": "W as an interstitial, or on a site beside an interstitial Rh atom", "not_calculated": "The learned potential put this defect's forms, and any routes that it found, over 1 eV above another's."}], "result": {"in the perfect crystal": {"carried_in_r²SCAN_by": "W in place of Rh, with one Rh vacancy", "activation_energy_eV": {"r²SCAN": 4.17, "PBEsol": 4.44, "RPBE": 3.9}}, "along [-101]": {"carried_in_r²SCAN_by": "W in place of Rh, with one Rh vacancy", "activation_energy_eV": {"r²SCAN": 3.68, "PBEsol": 4.01, "RPBE": 3.47}}, "along [1-21]": {"carried_in_r²SCAN_by": "W in place of Rh, with one Rh vacancy", "activation_energy_eV": {"r²SCAN": 3.68, "PBEsol": 4.01, "RPBE": 3.47}}, "segregation_energy_eV_negative_if_bound": {"r²SCAN": -0.07, "PBEsol": -0.07, "RPBE": -0.07}, "easiest_top_over_the_lowest_state_in_the_perfect_crystal_eV": {"r²SCAN": 3.61, "PBEsol": 3.94, "RPBE": 3.4}, "easiest_direction_less_the_perfect_crystal_eV": {"r²SCAN": -0.49, "PBEsol": -0.43, "RPBE": -0.43}, "agreement": "The methods agree on the sign. In r²SCAN, PBEsol and RPBE the activation energy is lower along the interface. They span 0.06 eV, or 12% of the largest.", "with_the_segregation_energy_counted": {"about": "That difference plus the segregation energy is the change in the activation energy of the flux of W, while it's dilute and in equilibrium with the perfect crystal. A strongly bound one soon fills its sites, and then gains less.", "easiest_direction_less_the_perfect_crystal_eV": {"r²SCAN": -0.56, "PBEsol": -0.5, "RPBE": -0.51}, "agreement": "The methods agree on the sign. In r²SCAN, PBEsol and RPBE that flux has a lower activation energy along the interface. They span 0.06 eV, or 11% of the largest."}, "log10_rates": {"about": "The common logarithm of (kT/h) exp(−E/kT), per second, with that activation energy as E. The prefactor is assumed, and entropies and correlation are left out, so it may be off by a few powers of ten.", "at_100_C": {"easiest direction": {"r²SCAN": -36.8, "PBEsol": -41.3, "RPBE": -34.0, "spread": 7.3}, "perfect crystal": {"r²SCAN": -43.4, "PBEsol": -47.1, "RPBE": -39.8, "spread": 7.3}}, "at_400_C": {"easiest direction": {"r²SCAN": -14.4, "PBEsol": -16.9, "RPBE": -12.8, "spread": 4.1}, "perfect crystal": {"r²SCAN": -18.1, "PBEsol": -20.1, "RPBE": -16.1, "spread": 4.0}}}}, "structures": {"of": "W in place of Rh, with one Rh vacancy, at the interface, relaxed in r²SCAN", "cell_A": [[8.0618, 4.6545, 0.0], [-8.0618, 4.6545, 0.0], [0.0, 0.0, 25.4217]], "interface_at_z_A": 12.71, "symbols": "Si Si Si C C C Si Si Si C C C Si Si Si C C C Rh Rh Rh Rh Rh Rh Rh Rh Rh Rh Rh Rh Si Si Si C C C Si Si Si C C C Si Si Si C C C Si Si Si C C C Si Si Si C C C Si Si Si C C C Si Si Si C C C Si Si Si C C C Si Si Si C C C Rh Rh Rh Rh Rh Rh Rh Rh Rh Rh Rh Rh Rh Rh Rh Rh Rh Rh Rh Rh Rh Rh Rh Rh Rh Rh Rh Rh Rh Rh Rh Rh Rh Rh Rh Rh Rh Rh Rh Rh Rh Rh Rh Rh Rh Rh Rh Rh Rh Rh Rh Rh Rh Rh Rh Rh Rh Rh Rh Rh Rh Rh Rh Rh Rh Rh Rh Rh Rh Rh W", "lowest_form_A": [[2.69, 1.55, 21.38], [2.68, 4.65, 21.38], [-0.0, 3.11, 21.38], [3.58, 3.1, 22.02], [0.89, 1.55, 22.0], [0.89, 4.65, 21.87], [-0.0, 6.2, 21.38], [-0.01, 9.3, 21.38], [-2.69, 7.76, 21.38], [0.89, 7.76, 22.02], [-1.8, 6.2, 22.0], [-1.8, 9.31, 21.87], [5.37, 6.2, 21.38], [5.37, 9.3, 21.38], [2.68, 7.76, 21.38], [6.27, 7.76, 22.02], [3.58, 6.2, 22.0], [3.58, 9.31, 21.87], [0.89, 4.65, 23.93], [2.23, 2.31, 23.86], [-0.44, 2.33, 23.86], [0.88, 0.01, 23.86], [-1.8, 9.31, 23.93], [-0.46, 6.97, 23.86], [-3.12, 6.98, 23.86], [-1.8, 4.66, 23.86], [3.58, 9.31, 23.93], [4.92, 6.97, 23.86], [2.25, 6.98, 23.86], [3.57, 4.66, 23.86], [2.69, 1.59, 13.81], [-2.64, 4.65, 13.79], [-0.04, 3.06, 13.79], [3.58, 3.1, 14.52], [0.9, 1.55, 14.47], [0.88, 4.65, 14.35], [0.89, 4.66, 16.31], [3.58, 3.1, 16.37], [0.9, 1.55, 16.35], [4.47, 1.54, 16.96], [-0.89, 4.66, 16.96], [1.78, 3.11, 16.96], [1.78, 3.11, 18.86], [4.47, 1.54, 18.86], [-0.89, 4.66, 18.86], [-2.68, 4.65, 19.47], [-0.01, 3.09, 19.47], [2.68, 1.56, 19.47], [-0.04, 6.25, 13.76], [-5.34, 9.28, 13.81], [-2.73, 7.74, 13.81], [0.89, 7.76, 14.46], [-1.8, 6.22, 14.47], [-1.79, 9.32, 14.35], [-1.79, 9.31, 16.31], [0.89, 7.76, 16.34], [-1.8, 6.21, 16.35], [1.78, 6.2, 16.95], [-3.57, 9.31, 16.96], [-0.9, 7.77, 16.95], [-0.9, 7.76, 18.85], [1.78, 6.2, 18.85], [-3.58, 9.31, 18.86], [-5.36, 9.31, 19.47], [-2.7, 7.74, 19.47], [-0.01, 6.22, 19.47], [5.35, 6.25, 13.79], [0.05, 9.32, 13.77], [2.66, 7.7, 13.77], [6.27, 7.76, 14.49], [3.57, 6.2, 14.47], [3.59, 9.3, 14.35], [3.58, 9.3, 16.31], [6.27, 7.76, 16.36], [3.58, 6.2, 16.35], [7.16, 6.2, 16.96], [1.8, 9.31, 16.95], [4.47, 7.76, 16.96], [4.47, 7.76, 18.86], [7.16, 6.2, 18.86], [1.8, 9.31, 18.85], [0.01, 9.31, 19.47], [2.68, 7.74, 19.47], [5.37, 6.22, 19.47], [2.25, 3.88, 0.66], [3.57, 1.56, 0.66], [0.89, 1.55, 0.6], [-0.46, 3.87, 0.66], [3.58, 3.1, 2.87], [4.92, 0.78, 2.84], [2.23, 0.78, 2.83], [0.89, 3.11, 2.84], [-0.45, 2.33, 5.04], [-1.8, 4.66, 5.04], [0.88, 4.67, 5.03], [2.24, 2.33, 5.05], [0.88, 1.54, 7.26], [-0.45, 3.9, 7.23], [2.24, 3.87, 7.26], [3.59, 1.57, 7.26], [2.24, 0.78, 9.42], [0.9, 3.12, 9.42], [4.91, 0.78, 9.42], [0.9, 4.67, 11.75], [2.22, 2.32, 11.6], [-0.45, 2.35, 11.58], [-1.81, 4.65, 11.58], [-0.44, 8.53, 0.66], [0.89, 6.22, 0.66], [-1.8, 6.2, 0.6], [-3.15, 8.52, 0.66], [0.89, 7.76, 2.87], [2.24, 5.43, 2.83], [-0.46, 5.43, 2.83], [-1.8, 7.76, 2.83], [-3.14, 6.98, 5.05], [-4.48, 9.31, 5.05], [-1.78, 9.31, 5.03], [-0.45, 6.99, 5.05], [-1.78, 6.21, 7.26], [-3.16, 8.54, 7.26], [-0.44, 8.53, 7.26], [0.9, 6.23, 7.26], [-0.42, 5.45, 9.43], [-1.8, 7.76, 9.42], [2.24, 5.42, 9.42], [-1.78, 9.3, 11.74], [-0.36, 7.0, 11.52], [-3.12, 6.97, 11.6], [-4.48, 9.34, 11.6], [4.94, 8.53, 0.66], [6.26, 6.22, 0.66], [3.58, 6.21, 0.6], [2.22, 8.52, 0.66], [6.27, 7.76, 2.86], [7.61, 5.43, 2.83], [4.93, 5.43, 2.84], [3.58, 7.75, 2.83], [2.23, 6.98, 5.05], [0.9, 9.31, 5.05], [3.57, 9.3, 5.03], [4.92, 6.98, 5.04], [3.57, 6.22, 7.26], [2.22, 8.53, 7.26], [4.91, 8.54, 7.23], [6.28, 6.2, 7.23], [4.93, 5.42, 9.42], [3.55, 7.78, 9.43], [6.27, 7.76, 9.39], [7.61, 5.39, 9.43], [3.57, 9.31, 11.75], [4.94, 6.98, 11.58], [2.18, 7.05, 11.52], [0.86, 9.24, 11.52], [3.58, 3.1, 9.48]], "top_of_the_easiest_route_A": [[2.69, 1.55, 21.38], [2.68, 4.65, 21.38], [-0.0, 3.11, 21.38], [3.58, 3.1, 22.02], [0.89, 1.55, 22.0], [0.89, 4.65, 21.87], [0.0, 6.2, 21.38], [-0.01, 9.3, 21.38], [-2.69, 7.76, 21.38], [0.89, 7.76, 22.02], [-1.8, 6.2, 22.0], [-1.8, 9.31, 21.87], [5.37, 6.2, 21.38], [5.37, 9.3, 21.38], [2.68, 7.76, 21.38], [6.27, 7.76, 22.02], [3.58, 6.2, 22.0], [3.58, 9.31, 21.87], [0.89, 4.65, 23.93], [2.23, 2.31, 23.86], [-0.44, 2.33, 23.86], [0.88, 0.01, 23.86], [-1.8, 9.31, 23.93], [-0.46, 6.97, 23.86], [-3.12, 6.98, 23.86], [-1.8, 4.66, 23.86], [3.58, 9.31, 23.93], [4.92, 6.97, 23.86], [2.25, 6.98, 23.86], [3.57, 4.66, 23.86], [2.7, 1.55, 13.86], [-2.65, 4.64, 13.8], [-0.03, 3.06, 13.82], [3.59, 3.1, 14.5], [0.9, 1.54, 14.5], [0.89, 4.66, 14.34], [0.89, 4.66, 16.31], [3.58, 3.1, 16.37], [0.9, 1.55, 16.37], [4.47, 1.54, 16.97], [-0.89, 4.66, 16.96], [1.78, 3.12, 16.96], [1.78, 3.11, 18.86], [4.47, 1.54, 18.86], [-0.89, 4.66, 18.86], [-2.68, 4.65, 19.47], [-0.01, 3.09, 19.47], [2.68, 1.56, 19.47], [-0.04, 6.26, 13.78], [-5.32, 9.3, 13.78], [-2.72, 7.71, 13.77], [0.89, 7.76, 14.48], [-1.8, 6.2, 14.48], [-1.79, 9.31, 14.33], [-1.8, 9.31, 16.3], [0.89, 7.76, 16.35], [-1.8, 6.21, 16.35], [1.78, 6.2, 16.96], [-3.57, 9.31, 16.96], [-0.91, 7.77, 16.95], [-0.9, 7.76, 18.86], [1.78, 6.2, 18.86], [-3.58, 9.31, 18.86], [-5.36, 9.31, 19.47], [-2.7, 7.74, 19.47], [-0.01, 6.22, 19.47], [5.34, 6.26, 13.78], [0.05, 9.31, 13.78], [2.67, 7.71, 13.8], [6.27, 7.75, 14.5], [3.58, 6.2, 14.49], [3.59, 9.28, 14.4], [3.58, 9.3, 16.33], [6.26, 7.75, 16.37], [3.58, 6.2, 16.36], [7.16, 6.19, 16.96], [1.8, 9.3, 16.97], [4.47, 7.76, 16.98], [4.47, 7.76, 18.86], [7.16, 6.2, 18.86], [1.8, 9.31, 18.86], [0.01, 9.3, 19.47], [2.68, 7.74, 19.48], [5.37, 6.22, 19.48], [2.25, 3.88, 0.66], [3.57, 1.57, 0.66], [0.89, 1.55, 0.6], [-0.46, 3.87, 0.66], [3.57, 3.11, 2.86], [4.92, 0.78, 2.82], [2.23, 0.78, 2.83], [0.89, 3.1, 2.83], [-0.45, 2.33, 5.05], [-1.8, 4.67, 5.03], [0.89, 4.65, 5.04], [2.23, 2.33, 5.05], [0.93, 1.54, 7.32], [-0.47, 3.9, 7.24], [2.26, 3.86, 7.3], [3.6, 1.54, 7.2], [0.79, 3.17, 9.46], [4.98, 0.75, 9.31], [0.81, 4.75, 11.78], [2.06, 2.42, 11.8], [-0.55, 2.38, 11.61], [-1.91, 4.69, 11.58], [-0.44, 8.53, 0.66], [0.89, 6.22, 0.66], [-1.79, 6.21, 0.6], [-3.15, 8.52, 0.66], [0.89, 7.76, 2.85], [2.23, 5.44, 2.84], [-0.45, 5.43, 2.84], [-1.8, 7.76, 2.82], [-3.14, 7.0, 5.01], [-4.49, 9.3, 5.04], [-1.8, 9.32, 5.04], [-0.45, 7.0, 5.03], [-1.78, 6.24, 7.22], [-3.16, 8.55, 7.25], [-0.46, 8.55, 7.22], [0.9, 6.2, 7.23], [-0.44, 5.49, 9.44], [-1.87, 7.82, 9.4], [0.86, 7.81, 9.38], [2.23, 5.44, 9.43], [-1.9, 9.35, 11.78], [-0.52, 7.04, 11.58], [-3.24, 7.06, 11.48], [-4.59, 9.31, 11.52], [4.94, 8.53, 0.66], [6.26, 6.22, 0.66], [3.58, 6.21, 0.6], [2.22, 8.53, 0.66], [6.27, 7.76, 2.87], [7.6, 5.43, 2.84], [4.92, 5.43, 2.82], [3.58, 7.76, 2.82], [2.23, 6.98, 5.03], [0.9, 9.33, 5.04], [3.57, 9.3, 5.0], [4.92, 6.98, 5.03], [3.57, 6.2, 7.24], [2.22, 8.55, 7.22], [4.9, 8.51, 7.19], [6.28, 6.21, 7.23], [4.89, 5.45, 9.42], [3.5, 7.82, 9.36], [6.21, 7.75, 9.4], [7.58, 5.43, 9.43], [3.42, 9.46, 11.45], [4.84, 7.04, 11.59], [2.19, 7.09, 11.58], [0.83, 9.38, 11.55], [2.9, 2.0, 9.56]]}, "run_times": ["search for forms and paths on the learned potential PET-MAD, 15 runs (107 to 156 atoms): 2 to 2,381 s each on 8 vCPUs (AMD EPYC, Intel Xeon).", "search for forms and paths on the learned potential PET-MAD, 2 runs (155 to 157 atoms): 1,236 to 6,568 s each on 16 vCPUs (AMD EPYC, Intel Xeon).", "force constants on the learned potential PET-MAD, from which DFT's optimiser starts, 8 runs (155 to 156 atoms): 59 to 165 s each on 8 vCPUs (AMD EPYC, Intel Xeon).", "r²SCAN relaxations of forms, paths and saddles in the DFT code, 9 runs (155 to 156 atoms): 15 to 101 s each on one H100.", "r²SCAN single point, with a search for lower electronic states, in the DFT code, 13 runs (107 to 156 atoms): 35 to 58 s each on one H100.", "PBEsol stresses of the perfect crystal, for its lattice, in the DFT code (1 atoms): 6 s on 16 vCPUs (AMD EPYC).", "PBEsol single point, with a search for lower electronic states, in the DFT code, 7 runs (108 to 156 atoms): 23 to 28 s each on one H100.", "RPBE stresses of the perfect crystal, for its lattice, in the DFT code (1 atoms): 5 s on 16 vCPUs (AMD EPYC).", "RPBE single point, with a search for lower electronic states, in the DFT code, 7 runs (108 to 156 atoms): 25 to 41 s each on one H100.", "r²SCAN single point, with a search for lower electronic states, in the DFT code, 2 runs (108 to 156 atoms): 39 to 46 s each on one H200.", "PBEsol single point, with a search for lower electronic states, in the DFT code, 2 runs (108 to 156 atoms): 25 to 31 s each on one H200.", "RPBE single point, with a search for lower electronic states, in the DFT code, 2 runs (108 to 156 atoms): 25 to 37 s each on one H200.", "r²SCAN relaxations of forms, paths and saddles in the DFT code, 5 runs (107 to 108 atoms): 212 to 485 s each on 8 vCPUs (AMD EPYC, Intel Xeon).", "PBEsol single point, with a search for lower electronic states, in the DFT code, 3 runs (107 atoms): 433 to 505 s each on 8 vCPUs (AMD EPYC 9755).", "RPBE single point, with a search for lower electronic states, in the DFT code, 3 runs (107 atoms): 448 to 491 s each on 8 vCPUs (AMD EPYC 9755)."]}